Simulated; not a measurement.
{"formula": "SrSc4", "space_group": "I4/mmm", "property": "magnetic ground state among collinear orders", "method": {"name": "r²SCAN", "program": "dft", "known_error": "On metals with no moment on V to Ni or in an f shell in our tests, it told rightly whether a magnet has a net moment or is an antiferromagnet in 4 of 7, gave moments to 7 of 18 that have no magnetic order, and made weak magnets' moments several times too large. Its competing phases and elements may have used any of our builds. Put on one zero, their energies agreed within 0.13 meV per atom in nine of ten, but about one magnetic run in fifty ended in another state."}, "notes": ["The moments are spins alone, and a site's is that within a sphere whose radius is about 0.4 of its atom's shortest bond.", "A label such as Sc2 counts that element's sites, in the structure's order.", "r²SCAN can give a metal moments that are too large, or that the real one lacks, and can choose the wrong order."], "caution": "Some of these results are doubtful; see the notes after them.", "structure": {"cell": {"a": 3.534, "c": 23.735}, "sites": [["Sc", "4e", 0, 0, 0.2081], ["Sc", "4e", 0, 0, 0.3747], ["Sr", "2a", 0, 0, 0]], "relaxed_in": "r²SCAN", "starting_structure": "a guess, made by putting other elements into a known structure and scaling its cell"}, "values": {"magnetic_order": "antiferromagnetic", "kind_of_order_is_decided_in_this_method": true, "net_moment_μB_per_formula_unit": 0.0, "site_moments_μB": {"Sc2": [0.63, -0.63]}, "list_of_orders": [{"order": "the ground state's order (spins opposed in all of the Sc2–Sc2 pairs at 5.95 Å)", "energy_meV_per_magnetic_atom": -67}, {"order": "spins opposed in all of the Sc1–Sc1 pairs at 3.19 Å and all of the Sc2–Sc2 pairs at 5.95 Å", "energy_meV_per_magnetic_atom": -7.0}, {"order": "parallel spins", "energy_meV_per_magnetic_atom": 0}]}, "ground_state": {"method": "r²SCAN", "program": "dft", "energy_above_hull_meV_per_atom": 170}, "notes_on_the_results": {"notes": ["By their coarse meshes of k-points, the list's energies can be several meV off.", "The crystal's relaxation moved far from the starting structure.", "Spins are parallel out to 5.00 Å, and opposed in all of the Sc2–Sc2 pairs at 5.95 Å and in none at 6.43 Å. The spins form (001) layers 5.9 Å apart, two up and two down.", "This is the lowest state found from 27 collinear starts. The list's distances and energies, per magnetic atom, are from rougher runs with fewer k-points, on one structure close to the final one. With the two compared states relaxed and with the full k-points, this state lies 63 meV per magnetic atom below parallel spins. The atoms that count as magnetic here are half of the Sc."]}}